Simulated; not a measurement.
{"series": "Wet etching by F⁻, with 3 further water molecules: Si–Si bonds of a centre with H in cages cut from silicon", "what_changes": "the site", "about": "These values are gathered from the members' own records, and the series may have further members that aren't given here. A pair of members is compared in the methods that have both. The methods disagree on it if two put it in opposite orders, each by more than any stated margin, and it's otherwise too close to tell if one is within that margin. Signs are counted likewise. A percentage is null where the mean size is within the margin. Agreement between methods doesn't show that they're right.", "quantities": [{"quantity": "the free-energy barrier at 25 °C, in kJ/mol, as the largest rise from the separate reactants, their complex or an intermediate", "methods_and_checks": ["Each cluster is a free molecule, whose name gives the bond that breaks after a dash, or as atoms 1 and 2 of its SMILES, and one step's rate isn't a film's etch rate. The functionals' values are def2-TZVPD single points by PySCF 2.15.1, in SMD water unless another continuum is named, on B3LYP-D4's structures, which a learned potential proposed, and with B3LYP-D4's vibrations. Any CCSD(T) is Psi4 1.11's DLPNO, with MP2's correction to the basis limit and ωB97M-V's solvation. The separate reactants are the cluster alone, and the etchant with its waters, each at 1 mol/L but for water, which is pure. Every method's barrier is along the path whose top is the lowest found by ωB97M-V, though it may start from a minimum beside that path, and every method's highest free energy is on that same path, which needn't be the lowest by the other methods. These calculations missed their check against measurements. ωB97M-V's barriers are 13 kJ/mol (17%) off on average for molecules in water, and order 49 of 53 clearly different pairs rightly, but its differences are about as far off as the measured ones are large. Against films' etch rates it's 27 kJ/mol (30%) off for Si, Ge and their compounds, and 44 (54%) too low for metals' oxides. It orders only 24 of 35 clear pairs of films rightly, and wrongly makes nitride faster than silica in dilute HF, and Ge slower than Si in H₂O₂."], "members": [{"member": "SiH–Si at a corner of a ten-atom cage cut from silicon and capped with H, as on a (111) face", "note": "Associative.", "ωB97M-V": 103.5, "PBE0-D3(BJ)": 116.5, "r²SCAN-D4": 110.3, "LC-ωPBE-D3(BJ)": 132.9, "ωB97M-V in C-PCM": 99.4}, {"member": "SiH₂–Si on an edge of a ten-atom cage cut from silicon and capped with H, as on a (100) face", "note": "Direct.", "ωB97M-V": 94.3, "PBE0-D3(BJ)": 104.0, "r²SCAN-D4": 92.4, "LC-ωPBE-D3(BJ)": 116.6, "ωB97M-V in C-PCM": 88.7}, {"member": "SiH–Si across the dimer of a nine-atom cage cut from Si(100) and capped with H", "note": "Associative.", "ωB97M-V": 82.7, "PBE0-D3(BJ)": 92.4, "r²SCAN-D4": 79.6, "LC-ωPBE-D3(BJ)": 102.4, "ωB97M-V in C-PCM": 78.8}, {"member": "SiH–Si under the dimer of a nine-atom cage cut from Si(100) and capped with H", "note": "Direct.", "ωB97M-V": 118.3, "PBE0-D3(BJ)": 122.6, "r²SCAN-D4": 106.0, "LC-ωPBE-D3(BJ)": 138.9, "ωB97M-V in C-PCM": 117.2}], "agreement": {"margin": 4.0, "all methods": {"on_each_member's_sign": {"agree": 4, "disagree": 0}, "on_each_pair's_order": {"agree": 5, "disagree": 1}}, "PBE0-D3(BJ) against ωB97M-V": {"on_each_member's_sign": {"agree": 4, "disagree": 0}, "on_each_pair's_order": {"agree": 6, "disagree": 0}, "mean_difference": 9.18, "mean_absolute_difference_as_percent_of_the_mean_size": 9.2, "mean_absolute_difference_in_changes_between_members_as_percent_of_their_mean_size": 22.5}, "r²SCAN-D4 against ωB97M-V": {"on_each_member's_sign": {"agree": 4, "disagree": 0}, "on_each_pair's_order": {"agree": 5, "disagree": 1}, "mean_difference": -2.62, "mean_absolute_difference_as_percent_of_the_mean_size": 6.0, "mean_absolute_difference_in_changes_between_members_as_percent_of_their_mean_size": 50.4}, "LC-ωPBE-D3(BJ) against ωB97M-V": {"on_each_member's_sign": {"agree": 4, "disagree": 0}, "on_each_pair's_order": {"agree": 6, "disagree": 0}, "mean_difference": 23.0, "mean_absolute_difference_as_percent_of_the_mean_size": 23.1, "mean_absolute_difference_in_changes_between_members_as_percent_of_their_mean_size": 26.6}, "ωB97M-V in C-PCM against ωB97M-V": {"on_each_member's_sign": {"agree": 4, "disagree": 0}, "on_each_pair's_order": {"agree": 6, "disagree": 0}, "mean_difference": -3.67, "mean_absolute_difference_as_percent_of_the_mean_size": 3.7, "mean_absolute_difference_in_changes_between_members_as_percent_of_their_mean_size": 11.8}}}, {"quantity": "the path's highest free energy above the separate reactants at 25 °C, in kJ/mol", "methods_and_checks": ["Each cluster is a free molecule, whose name gives the bond that breaks after a dash, or as atoms 1 and 2 of its SMILES, and one step's rate isn't a film's etch rate. The functionals' values are def2-TZVPD single points by PySCF 2.15.1, in SMD water unless another continuum is named, on B3LYP-D4's structures, which a learned potential proposed, and with B3LYP-D4's vibrations. Any CCSD(T) is Psi4 1.11's DLPNO, with MP2's correction to the basis limit and ωB97M-V's solvation. The separate reactants are the cluster alone, and the etchant with its waters, each at 1 mol/L but for water, which is pure. Every method's barrier is along the path whose top is the lowest found by ωB97M-V, though it may start from a minimum beside that path, and every method's highest free energy is on that same path, which needn't be the lowest by the other methods. These calculations missed their check against measurements. ωB97M-V's barriers are 13 kJ/mol (17%) off on average for molecules in water, and order 49 of 53 clearly different pairs rightly, but its differences are about as far off as the measured ones are large. Against films' etch rates it's 27 kJ/mol (30%) off for Si, Ge and their compounds, and 44 (54%) too low for metals' oxides. It orders only 24 of 35 clear pairs of films rightly, and wrongly makes nitride faster than silica in dilute HF, and Ge slower than Si in H₂O₂."], "members": [{"member": "SiH–Si at a corner of a ten-atom cage cut from silicon and capped with H, as on a (111) face", "ωB97M-V": 103.5, "PBE0-D3(BJ)": 116.5, "r²SCAN-D4": 110.3, "LC-ωPBE-D3(BJ)": 132.9, "ωB97M-V in C-PCM": 99.4}, {"member": "SiH₂–Si on an edge of a ten-atom cage cut from silicon and capped with H, as on a (100) face", "ωB97M-V": 94.3, "PBE0-D3(BJ)": 104.0, "r²SCAN-D4": 92.4, "LC-ωPBE-D3(BJ)": 116.6, "ωB97M-V in C-PCM": 88.7}, {"member": "SiH–Si across the dimer of a nine-atom cage cut from Si(100) and capped with H", "ωB97M-V": 82.7, "PBE0-D3(BJ)": 92.4, "r²SCAN-D4": 79.6, "LC-ωPBE-D3(BJ)": 102.4, "ωB97M-V in C-PCM": 78.8}, {"member": "SiH–Si under the dimer of a nine-atom cage cut from Si(100) and capped with H", "ωB97M-V": 118.3, "PBE0-D3(BJ)": 122.6, "r²SCAN-D4": 106.0, "LC-ωPBE-D3(BJ)": 138.9, "ωB97M-V in C-PCM": 117.2}], "agreement": {"margin": 4.0, "all methods": {"on_each_member's_sign": {"agree": 4, "disagree": 0}, "on_each_pair's_order": {"agree": 5, "disagree": 1}}, "PBE0-D3(BJ) against ωB97M-V": {"on_each_member's_sign": {"agree": 4, "disagree": 0}, "on_each_pair's_order": {"agree": 6, "disagree": 0}, "mean_difference": 9.18, "mean_absolute_difference_as_percent_of_the_mean_size": 9.2, "mean_absolute_difference_in_changes_between_members_as_percent_of_their_mean_size": 22.5}, "r²SCAN-D4 against ωB97M-V": {"on_each_member's_sign": {"agree": 4, "disagree": 0}, "on_each_pair's_order": {"agree": 5, "disagree": 1}, "mean_difference": -2.62, "mean_absolute_difference_as_percent_of_the_mean_size": 6.0, "mean_absolute_difference_in_changes_between_members_as_percent_of_their_mean_size": 50.4}, "LC-ωPBE-D3(BJ) against ωB97M-V": {"on_each_member's_sign": {"agree": 4, "disagree": 0}, "on_each_pair's_order": {"agree": 6, "disagree": 0}, "mean_difference": 23.0, "mean_absolute_difference_as_percent_of_the_mean_size": 23.1, "mean_absolute_difference_in_changes_between_members_as_percent_of_their_mean_size": 26.6}, "ωB97M-V in C-PCM against ωB97M-V": {"on_each_member's_sign": {"agree": 4, "disagree": 0}, "on_each_pair's_order": {"agree": 6, "disagree": 0}, "mean_difference": -3.67, "mean_absolute_difference_as_percent_of_the_mean_size": 3.7, "mean_absolute_difference_in_changes_between_members_as_percent_of_their_mean_size": 11.8}}}]}